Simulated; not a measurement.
{"material": "P6₃/mmc Zr₂N₂S(0001) on Pm-3m Na₃OCl(100)", "family": "junctions of semiconductors and insulators", "design": {"substrate": "Na3OCl", "film": "Zr2N2S", "fit": 1}, "method": "One abrupt interface between two stoichiometric slabs in vacuum, at 0 K, with the film strained to the substrate. Indices are on the axes of each space group's standard setting. Each crystal was relaxed beforehand in r²SCAN+rVV10 in VASP. The learned potential PET-MAD ranked its faces and endings, and with D3 chose the arrangement, and but for magnetic metals and some other magnets set the film's thinning and inner displacements and each slab's far face, which DFT holds as they are. r²SCAN+rVV10 in our DFT code (PAW, 480 eV, dipole correction) relaxed up to 6 Å on each side of the interface, and the same atoms of each slab alone, for up to three pairs of endings. The values are those of the pair with the highest work of separation less the cost of its two cuts, which is the potential's less what the bare slabs gain in DFT. Band edges are those of the unstrained bulk crystals in HSE06, plus any spin–orbit shift from r²SCAN in VASP, lined up by the atoms' potentials in each slab's middle, and followed to the interface along any field there.", "check_against_measurements": {"summary": "The valence offsets were compared with published measurements on 103 pairs, whatever face was measured, and the conduction offsets on 40, many of them derived from measured gaps. They were 0.91 and 0.93 eV off (root mean square). Half of the valence offsets were within 0.38 eV, but 19 missed by over 1 eV, and the worst by 3.9 eV. Sorted afterwards, those with a face that is said to be made neutral by a partly filled plane, or with a warning of a field, did no better than predicting no change, and those with a gap of over 6 eV were about 1.2 eV off. The work and the dipole are unchecked. About a fifth of the library was added after this comparison: most of its magnets, ordered alloys and semimetals, every crystal of over 24 atoms, and those with Pr, Nd or a noble gas.", "properties": {"valence offset": {"bar": "missed, with a mean error in a change of 0.92 eV, against a bar of 0.35 and 1.76 for predicting no change", "least_change_taken_as_resolved": "0.95 eV"}, "conduction offset": {"bar": "missed, with a mean error in a change of 0.70 eV, against a bar of 0.35 and 1.42 for predicting no change", "least_change_taken_as_resolved": "0.95 eV"}}}, "warnings": ["Nothing tests how far the two crystals would react in time, or whether this interface could be grown. Other faces, endings or oxygen contents can give very different values."], "substrate": {"formula": "Na3OCl", "space_group": "Pm-3m", "lattice_lengths_A": [4.433, 4.433, 4.433], "face": "(100)", "cells_in_the_ending": 1, "outer_planes_before_relaxing": "Na₂O, NaCl at 2.2 Å", "on_the_relaxed_bare_face": "each element's outermost atom lies at a depth of 0.0 Å for Na, 0.0 Å for O and 2.2 Å for Cl", "hse06_gap_eV": 3.66, "r2scan_rvv10_gap_without_spin_orbit_coupling_eV": 2.75, "spin_orbit_coupling_included": false, "bare_ionisation_energy_eV": 5.37, "bare_electron_affinity_eV": 1.71}, "film": {"formula": "Zr2N2S", "space_group": "P6_3/mmc", "lattice_lengths_A": [3.612, 3.612, 12.842], "face": "(0001)", "cells_in_the_ending": 1, "outer_planes_before_relaxing": "N, Zr at 0.4 Å, S at 2.3 Å", "on_the_relaxed_bare_face": "each element's outermost atom lies at a depth of 0.0 Å for N, 0.5 Å for Zr and 2.3 Å for S", "note": "The lattice lengths are the unstrained crystal's, and the bare levels the strained film's.", "hse06_gap_eV": 1.43, "r2scan_rvv10_gap_without_spin_orbit_coupling_eV": 0.88, "spin_orbit_coupling_included": true, "bare_ionisation_energy_eV": 5.69, "bare_electron_affinity_eV": 4.26}, "fit": "5 cells of Zr₂N₂S(0001) on 3 of Na₃OCl(100), with [1-100] along [011], in 58.9 Å² and 175 atoms; the film is strained by +4.1% and +0.2% in the plane and −1.4% along its normal", "values": {"valence_offset_eV": 1.99, "conduction_offset_eV": -0.24, "work_of_separation_J_per_m2": 1.32, "shortest_distance_across_A": 2.06, "interface_dipole_eV": 2.31, "alignment": "straddling (type I), with the lower conduction edge in Zr₂N₂S and the higher valence edge in Zr₂N₂S"}, "standard_errors": {}, "definitions": {"valence_offset_eV": "The film's valence edge less the substrate's.", "conduction_offset_eV": "The film's conduction edge less the substrate's.", "work_of_separation_J_per_m2": "The energy to part the interface into two relaxed slabs, with the film still strained.", "shortest_distance_across_A": "The shortest distance between an atom of the substrate and one of the film.", "interface_dipole_eV": "How far joining raises the film's levels against the substrate's, from where a common vacuum level puts them."}, "search": ["the learned potential PET-MAD, with D3's dispersion, relaxed 32 placings of 2 pairs of endings, and has a work of separation of 1.43 J/m² for this one", "Na₃OCl ends, before relaxing and in one cell of its face, in Na₂O, NaCl at 2.2 Å", "Zr₂N₂S ends, before relaxing and in one cell of its face, in N, Zr at 0.4 Å, S at 2.3 Å"], "other_endings": ["in the same DFT with Na₃OCl ending in NaCl, Na₂O at 2.2 Å, which ranks 0.83 J/m² behind: valence offset +0.18 eV, conduction offset −2.05 eV, dipole +1.32 eV and work of separation 0.48 J/m², with a bare ionisation energy of 4.55 eV for Na₃OCl and N–Na nearest across (its joined cell's furthest atom, of Na, moved 0.59 Å)"], "bonding": "shortest distance across 2.06 Å (Zr–O, the film's atom first); contacts within 1.17 times their covalent radii and 0.7 Å of both atoms' shortest: Zr–O 3.4 per nm² at 2.06 Å, N–Na 10.2 per nm² at 2.35–2.56 Å, Zr–Na 3.4 per nm² at 3.13 Å", "structure": {"cell_A": [[4.433, 4.433, 0.0], [-8.865, 4.433, 0.0], [0.0, 0.0, 60.48]], "symbols": "Na Cl Na Na O Na Cl Na Na O Na Cl Na Na O Na Cl Na Na O Na Cl Na Na O Na Cl Na Na O Na Cl Na Na O Na Cl Na Na O Na Cl Na Na O Na Cl Na Na O Na Cl Na Na O Na Cl Na Na O Na Cl Na Na O Na Cl Na Na O Na Cl Na Na O N Zr S Zr N N Zr S Zr N N Zr S Zr N N Zr S Zr N N Zr S Zr N N Zr S Zr N N Zr S Zr N N Zr S Zr N N Zr S Zr N N Zr S Zr N N Zr S Zr N N Zr S Zr N N Zr S Zr N N Zr S Zr N N Zr S Zr N N Zr S Zr N N Zr S Zr N N Zr S Zr N N Zr S Zr N N Zr S Zr N", "substrate_atoms": 75, "positions_from_the_learned_potential_A": [[-2.22, 6.65, 7.28], [-4.44, 4.43, 7.39], [-4.43, 6.65, 9.47], [-2.23, 4.43, 9.48], [-2.22, 6.65, 9.46], [-2.22, 6.64, 11.68], [-4.44, 4.44, 11.68], [-4.43, 6.65, 13.89], [-2.22, 4.43, 13.89], [-2.22, 6.65, 13.89], [-2.22, 6.65, 16.11], [-4.43, 4.43, 16.11], [-4.43, 6.65, 18.32], [-2.22, 4.43, 18.32], [-2.22, 6.65, 18.32], [-2.22, 6.65, 20.54], [-4.43, 4.43, 20.54], [-4.43, 6.65, 22.76], [-2.22, 4.43, 22.76], [-2.22, 6.65, 22.76], [-2.13, 6.7, 25.01], [-4.63, 4.43, 24.86], [-4.35, 5.97, 27.06], [-2.02, 4.34, 27.52], [-2.33, 6.85, 27.46], [2.22, 2.22, 7.28], [4.42, 4.43, 7.39], [-0.0, 2.22, 9.47], [-6.66, 4.43, 9.48], [2.22, 2.22, 9.46], [-6.65, 6.64, 11.68], [-0.0, 0.01, 11.68], [-0.0, 2.22, 13.89], [-6.65, 4.43, 13.89], [2.22, 2.22, 13.89], [2.22, 2.22, 16.11], [0.0, 0.0, 16.11], [-0.0, 2.22, 18.32], [-6.65, 4.43, 18.32], [2.22, 2.22, 18.32], [2.22, 2.22, 20.54], [0.0, 0.0, 20.54], [-0.0, 2.22, 22.76], [-6.65, 4.43, 22.76], [2.22, 2.22, 22.76], [-6.57, 6.71, 25.01], [-4.43, 8.69, 24.86], [-0.07, 2.38, 27.53], [-7.31, 4.49, 27.05], [-6.43, 6.51, 27.46], [-2.22, 2.22, 7.28], [-0.01, 4.43, 7.39], [-4.43, 2.22, 9.47], [2.2, 4.43, 9.48], [-2.22, 2.22, 9.46], [-2.22, 2.21, 11.68], [-0.0, 4.44, 11.68], [0.0, 6.65, 13.89], [2.22, 4.43, 13.89], [-2.22, 2.22, 13.89], [-2.22, 2.22, 16.11], [-0.0, 4.43, 16.11], [0.0, 6.65, 18.32], [2.22, 4.43, 18.32], [-2.22, 2.22, 18.32], [-2.22, 2.22, 20.54], [-0.0, 4.43, 20.54], [0.0, 6.65, 22.76], [2.22, 4.43, 22.76], [-2.22, 2.22, 22.76], [-2.17, 2.27, 24.9], [-0.03, 4.46, 25.08], [-4.39, 2.24, 27.25], [2.28, 4.47, 27.25], [-2.21, 2.21, 26.97], [-0.01, 4.39, 53.2], [2.06, 3.8, 52.7], [0.59, 2.33, 50.84], [2.05, 3.79, 48.96], [-0.0, 4.4, 48.55], [2.03, 3.78, 46.82], [-0.02, 4.38, 46.4], [0.56, 2.3, 44.52], [-0.02, 4.38, 42.64], [2.03, 3.77, 42.22], [-0.0, 4.4, 40.49], [2.05, 3.79, 40.07], [0.59, 2.32, 38.19], [2.05, 3.79, 36.31], [-0.0, 4.4, 35.89], [2.04, 3.77, 34.17], [-0.03, 4.38, 33.78], [0.58, 2.3, 31.92], [0.02, 4.43, 30.26], [1.95, 3.94, 29.52], [-2.67, 7.05, 53.2], [-0.6, 6.46, 52.7], [-2.07, 4.99, 50.84], [-0.61, 6.45, 48.96], [-2.66, 7.06, 48.55], [-0.63, 6.44, 46.82], [-2.68, 7.04, 46.4], [-2.1, 4.96, 44.52], [-2.68, 7.04, 42.64], [-0.63, 6.43, 42.22], [-2.66, 7.05, 40.49], [-0.61, 6.45, 40.07], [-2.07, 4.98, 38.19], [-0.61, 6.45, 36.31], [-2.66, 7.06, 35.89], [-0.64, 6.44, 34.17], [-2.68, 7.05, 33.71], [-2.11, 4.99, 31.92], [-2.55, 6.93, 29.5], [-0.47, 6.36, 29.52], [-3.55, 3.51, 53.2], [-1.49, 2.91, 52.7], [1.47, 5.87, 50.84], [-1.5, 2.91, 48.96], [-3.55, 3.51, 48.55], [-1.51, 2.89, 46.82], [-3.56, 3.5, 46.4], [1.44, 5.85, 44.52], [-3.57, 3.49, 42.64], [-1.51, 2.88, 42.22], [-3.55, 3.51, 40.49], [-1.5, 2.9, 40.07], [1.47, 5.87, 38.19], [-1.5, 2.9, 36.31], [-3.55, 3.51, 35.89], [-1.52, 2.89, 34.19], [-3.58, 3.5, 33.76], [1.46, 5.87, 31.99], [-3.52, 3.5, 30.18], [-1.43, 2.99, 29.64], [-0.89, 0.85, 53.2], [-7.7, 4.68, 52.7], [-4.73, 7.64, 50.84], [-7.7, 4.68, 48.96], [-0.89, 0.85, 48.55], [-7.72, 4.66, 46.82], [-0.9, 0.84, 46.4], [-4.76, 7.62, 44.52], [-0.91, 0.83, 42.64], [-7.72, 4.66, 42.22], [-0.89, 0.85, 40.49], [-7.7, 4.67, 40.07], [-4.73, 7.64, 38.19], [-7.7, 4.68, 36.31], [-0.89, 0.85, 35.89], [-7.71, 4.65, 34.15], [-0.9, 0.83, 33.76], [-4.78, 7.6, 31.75], [-0.9, 0.88, 30.18], [-7.93, 4.85, 29.28], [-6.21, 6.17, 53.2], [-4.15, 5.57, 52.7], [-5.62, 4.1, 50.84], [-4.16, 5.57, 48.96], [-6.21, 6.17, 48.55], [-4.17, 5.55, 46.82], [-6.22, 6.16, 46.4], [-5.65, 4.07, 44.52], [-6.23, 6.15, 42.64], [-4.17, 5.54, 42.22], [-6.21, 6.17, 40.49], [-4.16, 5.56, 40.07], [-5.62, 4.1, 38.19], [-4.16, 5.56, 36.31], [-6.21, 6.17, 35.89], [-4.18, 5.55, 34.15], [-6.22, 6.15, 33.71], [-5.67, 4.06, 31.75], [-6.35, 6.29, 29.5], [-4.0, 5.35, 29.28]], "relaxed_positions_A": [[-2.22, 6.65, 7.28], [-4.44, 4.43, 7.39], [-4.43, 6.65, 9.47], [-2.23, 4.43, 9.48], [-2.22, 6.65, 9.46], [-2.22, 6.64, 11.68], [-4.44, 4.44, 11.68], [-4.43, 6.65, 13.89], [-2.22, 4.43, 13.89], [-2.22, 6.65, 13.89], [-2.22, 6.65, 16.11], [-4.43, 4.43, 16.11], [-4.43, 6.65, 18.32], [-2.22, 4.43, 18.32], [-2.22, 6.65, 18.32], [-2.22, 6.65, 20.54], [-4.43, 4.43, 20.54], [-4.43, 6.65, 22.76], [-2.22, 4.43, 22.76], [-2.22, 6.65, 22.76], [-2.15, 6.68, 25.03], [-4.58, 4.45, 24.88], [-4.37, 6.0, 27.1], [-2.06, 4.33, 27.59], [-2.35, 6.83, 27.52], [2.22, 2.22, 7.28], [4.42, 4.43, 7.39], [-0.0, 2.22, 9.47], [-6.66, 4.43, 9.48], [2.22, 2.22, 9.46], [-6.65, 6.64, 11.68], [-0.0, 0.01, 11.68], [0.0, 2.22, 13.89], [-6.65, 4.43, 13.89], [2.22, 2.22, 13.89], [2.22, 2.22, 16.11], [0.0, 0.0, 16.11], [0.0, 2.22, 18.32], [-6.65, 4.43, 18.32], [2.22, 2.22, 18.32], [2.22, 2.22, 20.54], [0.0, 0.0, 20.54], [0.0, 2.22, 22.76], [-6.65, 4.43, 22.76], [2.22, 2.22, 22.76], [-6.61, 6.71, 25.03], [-4.41, 8.71, 24.88], [-0.09, 2.36, 27.59], [-7.28, 4.48, 27.1], [-6.45, 6.5, 27.52], [-2.22, 2.22, 7.28], [-0.01, 4.43, 7.39], [-4.43, 2.22, 9.47], [2.2, 4.43, 9.48], [-2.22, 2.22, 9.46], [-2.22, 2.21, 11.68], [-0.0, 4.44, 11.68], [0.0, 6.65, 13.89], [2.22, 4.43, 13.89], [-2.22, 2.22, 13.89], [-2.22, 2.22, 16.11], [0.0, 4.43, 16.11], [0.0, 6.65, 18.32], [2.22, 4.43, 18.32], [-2.22, 2.22, 18.32], [-2.22, 2.22, 20.54], [0.0, 4.43, 20.54], [0.0, 6.65, 22.76], [2.22, 4.43, 22.76], [-2.22, 2.22, 22.76], [-2.15, 2.28, 24.9], [-0.01, 4.43, 25.01], [-4.4, 2.26, 27.28], [2.28, 4.45, 27.29], [-2.22, 2.2, 26.97], [-0.01, 4.4, 53.24], [2.06, 3.81, 52.74], [0.59, 2.34, 50.89], [2.05, 3.8, 49.01], [-0.0, 4.41, 48.6], [2.03, 3.79, 46.87], [-0.02, 4.39, 46.45], [0.56, 2.31, 44.56], [-0.02, 4.39, 42.68], [2.03, 3.78, 42.26], [-0.0, 4.41, 40.53], [2.05, 3.8, 40.11], [0.59, 2.33, 38.23], [2.05, 3.8, 36.35], [-0.0, 4.41, 35.93], [2.04, 3.78, 34.21], [-0.02, 4.39, 33.82], [0.6, 2.3, 31.95], [0.01, 4.42, 30.29], [1.96, 3.94, 29.56], [-2.67, 7.06, 53.24], [-0.6, 6.47, 52.74], [-2.07, 5.0, 50.89], [-0.61, 6.46, 49.01], [-2.66, 7.07, 48.6], [-0.63, 6.45, 46.87], [-2.68, 7.05, 46.45], [-2.1, 4.97, 44.56], [-2.68, 7.05, 42.68], [-0.63, 6.44, 42.26], [-2.66, 7.07, 40.53], [-0.61, 6.46, 40.11], [-2.07, 4.99, 38.23], [-0.61, 6.46, 36.35], [-2.66, 7.07, 35.93], [-0.63, 6.45, 34.21], [-2.68, 7.06, 33.75], [-2.11, 5.01, 31.95], [-2.58, 6.93, 29.56], [-0.48, 6.37, 29.56], [-3.55, 3.52, 53.24], [-1.49, 2.92, 52.74], [1.47, 5.88, 50.89], [-1.5, 2.92, 49.01], [-3.55, 3.52, 48.6], [-1.51, 2.9, 46.87], [-3.56, 3.51, 46.45], [1.44, 5.86, 44.56], [-3.56, 3.5, 42.68], [-1.51, 2.89, 42.26], [-3.55, 3.52, 40.53], [-1.5, 2.91, 40.11], [1.47, 5.88, 38.23], [-1.5, 2.92, 36.35], [-3.55, 3.52, 35.93], [-1.51, 2.9, 34.22], [-3.57, 3.51, 33.81], [1.47, 5.88, 32.02], [-3.54, 3.5, 30.21], [-1.42, 2.99, 29.67], [-0.89, 0.86, 53.24], [-7.69, 4.69, 52.74], [-4.73, 7.66, 50.89], [-7.7, 4.69, 49.01], [-0.89, 0.86, 48.6], [-7.72, 4.67, 46.87], [-0.9, 0.85, 46.45], [-4.76, 7.63, 44.56], [-0.91, 0.84, 42.68], [-7.72, 4.67, 42.26], [-0.89, 0.86, 40.53], [-7.7, 4.68, 40.11], [-4.73, 7.65, 38.23], [-7.7, 4.69, 36.35], [-0.89, 0.86, 35.93], [-7.72, 4.66, 34.19], [-0.9, 0.84, 33.81], [-4.78, 7.59, 31.79], [-0.92, 0.87, 30.21], [-7.93, 4.81, 29.33], [-6.21, 6.18, 53.24], [-4.15, 5.58, 52.74], [-5.62, 4.11, 50.89], [-4.16, 5.58, 49.01], [-6.21, 6.18, 48.6], [-4.17, 5.56, 46.87], [-6.22, 6.17, 46.45], [-5.65, 4.08, 44.56], [-6.22, 6.16, 42.68], [-4.17, 5.55, 42.26], [-6.21, 6.18, 40.53], [-4.16, 5.57, 40.11], [-5.62, 4.11, 38.23], [-4.16, 5.57, 36.35], [-6.21, 6.18, 35.93], [-4.18, 5.56, 34.19], [-6.22, 6.16, 33.75], [-5.69, 4.07, 31.79], [-6.35, 6.27, 29.56], [-4.04, 5.34, 29.33]], "largest_force_eV_per_A": 0.058}, "run_times": ["structure search with the learned potential PET-MAD and D3 (175 atoms): 475 s on 16 vCPUs (AMD EPYC).", "r²SCAN+rVV10 potentials and edges of a bulk crystal in our DFT code, 2 runs (5 to 10 atoms): 4 to 8 s each on 16 vCPUs (AMD EPYC).", "HSE06 band edges of a bulk crystal in our DFT code, 2 runs (5 to 10 atoms): 7 to 9 s each on 16 vCPUs (AMD EPYC).", "r²SCAN+rVV10 relaxation of a slab in our DFT code, 5 runs (75 to 175 atoms): 29 to 806 s each on 16 vCPUs (AMD EPYC, Intel Xeon).", "r²SCAN+rVV10 single point of a slab in our DFT code, 5 runs (75 to 175 atoms): 17 to 186 s each on 16 vCPUs (AMD EPYC, Intel Xeon)."]}